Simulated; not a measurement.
{"material": "P6₃/mmc Ti₂AlN(0001) on Ia-3 Gd₂O₃(110)", "family": "metals on semiconductors and insulators", "design": {"substrate": "Gd2O3", "film": "Ti2AlN", "fit": 1}, "method": "One abrupt interface between two stoichiometric slabs in vacuum, at 0 K, with the film strained to the substrate. Indices are on the axes of each space group's standard setting. Each crystal was relaxed beforehand in r²SCAN+rVV10 in VASP. The learned potential PET-MAD ranked its faces and endings, and with D3 chose the arrangement, and but for magnetic metals and some other magnets set the film's thinning and inner displacements and each slab's far face, which DFT holds as they are. r²SCAN+rVV10 in our DFT code (PAW, 480 eV, dipole correction) relaxed up to 6 Å on each side of the interface, and the same atoms of each slab alone, for up to three pairs of endings. The values are those of the pair with the highest work of separation less the cost of its two cuts, which is the potential's less what the bare slabs gain in DFT. Band edges are those of the unstrained bulk crystals in HSE06, plus any spin–orbit shift from r²SCAN in VASP, lined up by the atoms' potentials in each slab's middle, and followed to the interface along any field there.", "check_against_measurements": {"summary": "The barriers were compared with published measurements on 249 pairs, whatever face was measured and with a pair's two barriers related by its measured gap, and were 0.45 eV off for electrons and 0.53 for holes (root mean square), with the largest misses on wide gaps. Their differences between two substrates under one metal beat predicting none, though for electrons only narrowly without the gaps of over 5 eV, but those between two metals on one substrate didn't: they were 0.44 eV off against 0.38, though 70% of those measured at 0.2 eV or more had the right sign. The works were compared with those of 62 pairs, mostly from liquid drops on ceramics or glass and then raised by 28% (the median by which the solid metals' calculated surface energies exceed their liquids' measured surface tensions), and were 0.76 J/m² too high on average, most of all on nitrides, SiC and diamond, and their differences were worse than predicting none (1.04 against 0.54 J/m²). The dipole is unchecked. Where two metals' barriers were calculated to differ by 0.65 eV or more, the measured difference was typically a third of that, so a ranking of metals is the calculation's, and may not hold in real contacts. The 25 electron barriers that were calculated at 0.6 eV or less, with 1.5 eV or more for holes, were 0.5 eV too low on average. About a fifth of the library was added after this comparison: most of its magnets, ordered alloys and semimetals, every crystal of over 24 atoms, and those with Pr, Nd or a noble gas. Eleven electron barriers with those metals, seven of them Cr's, were then 0.77 eV off, or 0.43 without Cr on BN, which was 2.2 eV too low. Three more were stopped unfinished.", "properties": {"electron barrier": {"bar": "missed, with an error in a change of substrate of 0.63 eV, against a bar of 0.40 and 1.31 for predicting no change", "least_change_taken_as_resolved": "0.65 eV"}, "hole barrier": {"bar": "missed, with an error in a change of substrate of 0.80 eV, against a bar of 0.40 and 1.71 for predicting no change", "least_change_taken_as_resolved": "0.8 eV"}}, "failed": {"a barrier's change between two metals on one substrate": "an error of 0.44 eV, against a bar of 0.40 and 0.38 for predicting no change", "work of separation": "an error in a change of 1.04 J/m², against a bar of 0.45 and 0.54 for predicting no change"}}, "known_limit": "Against measurements of liquid metals on crystals with a gap, this method's works of separation did worse than predicting no change. They are those of ideal, clean faces, and can be many times the measured ones, above all on diamond, SiC and nitrides. Where our DFT code holds a lanthanide's 4f shell in the core, it uses pslibrary's PAW files with an added f projector. That projector was set by agreement with VASP, so a repeat in VASP isn't wholly independent.", "warnings": ["The 4f electrons of Gd are held in the core, as for a trivalent atom, by pslibrary's PAW files with an added f projector that was set by agreement with VASP.", "Only those faces of Gd₂O₃ that have small cells were tried, so it may have one of lower energy.", "Nothing tests how far the two crystals would react in time, or whether this interface could be grown. Other faces, endings or oxygen contents can give very different values."], "caution": "Some of these results are doubtful; see the notes after them.", "substrate": {"formula": "Gd2O3", "space_group": "Ia-3", "lattice_lengths_A": [10.717, 10.717, 10.717], "face": "(110)", "cells_in_the_ending": 1, "outer_planes_before_relaxing": "GdO₃, Gd₃O₂ at 0.4 Å, O at 0.6 Å, Gd₃O₃ at 2.1 Å", "on_the_relaxed_bare_face": "each element's outermost atom lies at a depth of 0.0 Å for O and 0.2 Å for Gd", "hse06_gap_eV": 5.39, "r2scan_rvv10_gap_without_spin_orbit_coupling_eV": 4.34, "spin_orbit_coupling_included": true, "bare_ionisation_energy_eV": 5.9, "bare_electron_affinity_eV": 0.5}, "film": {"formula": "Ti2AlN", "space_group": "P6_3/mmc", "lattice_lengths_A": [2.975, 2.975, 13.605], "face": "(0001)", "cells_in_the_ending": 1, "outer_planes_before_relaxing": "Ti, N at 1.2 Å, Ti at 2.3 Å", "on_the_relaxed_bare_face": "each element's outermost atom lies at a depth of 0.0 Å for Ti, 1.1 Å for N and 4.4 Å for Al", "note": "The lattice lengths are the unstrained crystal's, and the bare levels the strained film's.", "bare_work_function_eV": 4.92}, "fit": "20 cells of Ti₂AlN(0001) on 2 of Gd₂O₃(110), with [10-10] along [001], in 162.4 Å² and 360 atoms; the film is strained by +4.0% and +1.9% in the plane and −1.4% along its normal", "values": {"electron_barrier_eV": 1.06, "hole_barrier_eV": 4.33, "work_of_separation_J_per_m2": 1.85, "shortest_distance_across_A": 1.94, "interface_dipole_eV": 3.35}, "standard_errors": {"work_of_separation_J_per_m2": 0.04, "electron_barrier_eV": 0.02, "hole_barrier_eV": 0.02, "interface_dipole_eV": 0.13, "shortest_distance_across_A": 0.03}, "definitions": {"electron_barrier_eV": "The substrate's conduction edge less the Fermi level.", "hole_barrier_eV": "The Fermi level less the substrate's valence edge.", "work_of_separation_J_per_m2": "The energy to part the interface into two relaxed slabs, with the film still strained.", "shortest_distance_across_A": "The shortest distance between an atom of the substrate and one of the film.", "interface_dipole_eV": "How far joining raises the film's levels against the substrate's, from where a common vacuum level puts them.", "standard_errors": "Rough allowances for tied endings, a field in a slab, charge in r²SCAN's bands or a semimetal's gap on the k-mesh. They aren't statistical, and leave out the method's own error."}, "search": ["the learned potential PET-MAD, with D3's dispersion, relaxed 64 placings of 4 pairs of endings, and has a work of separation of 2.03 J/m² for this one", "Gd₂O₃ ends, before relaxing and in one cell of its face, in GdO₃, Gd₃O₂ at 0.4 Å, O at 0.6 Å, Gd₃O₃ at 2.1 Å", "Ti₂AlN ends, before relaxing and in one cell of its face, in Ti, N at 1.2 Å, Ti at 2.3 Å", "the potential has no spin, and was given Y in place of Gd"], "other_endings": ["in the same DFT with Gd₂O₃ ending in Gd₃O₃, GdO₃ at 0.4 Å, GdO₃ at 1.9 Å, Gd₃O₂ at 2.2 Å, which ranks 0.08 J/m² behind: electron barrier 1.02 eV, hole barrier 4.37 eV, dipole +3.60 eV and work of separation 1.78 J/m², with a bare ionisation energy of 5.69 eV for Gd₂O₃ and Ti–O nearest across (its joined cell's furthest atom, of O, moved 1.33 Å; less sure, for a rearranged joined cell)", "in the same DFT with Gd₂O₃ ending in Gd₃O₃, GdO₃ at 0.4 Å, GdO₃ at 1.9 Å, Gd₃O₂ at 2.2 Å and Ti₂AlN ending in Al, Ti at 2.2 Å, which ranks 0.49 J/m² behind: electron barrier 1.36 eV, hole barrier 4.03 eV, dipole +2.37 eV and work of separation 1.35 J/m², with a bare ionisation energy of 5.69 eV for Gd₂O₃, a bare work function of 4.03 eV for Ti₂AlN and Al–O nearest across (its joined cell's furthest atom, of Al, moved 0.92 Å)", "another pair of endings ties with the first, in this ranking or in the potential's alone, so its values could have come first"], "bonding": "shortest distance across 1.94 Å (Ti–O, the film's atom first); contacts within 1.17 times their covalent radii and 0.7 Å of both atoms' shortest: Ti–O 8.6 per nm² at 1.94–2.24 Å, Ti–Gd 4.9 per nm² at 3.01–3.46 Å", "structure": {"cell_A": [[6.187, 8.75, 0.0], [-12.375, 8.75, 0.0], [0.0, 0.0, 44.8]], "symbols": "Gd O O O Gd Gd O O O Gd O Gd O O Gd Gd O O Gd O Gd O O O Gd Gd O O O Gd O Gd O O Gd Gd O O Gd O Gd O O O Gd Gd O O O Gd O Gd O O Gd Gd O O Gd O Gd O O O Gd Gd O O O Gd O Gd O O Gd Gd O O Gd O Gd O O O Gd Gd O O O Gd O Gd O O Gd Gd O O Gd O Gd O O O Gd Gd O O O Gd O Gd O O Gd Gd O O Gd O Gd O O O Gd Gd O O O Gd O Gd O O Gd Gd O O Gd O Gd O O O Gd Gd O O O Gd O Gd O O Gd Gd O O Gd O Gd O O O Gd Gd O O O Gd O Gd O O Gd Gd O O Gd O Gd O O O Gd Gd O O O Gd O Gd O O Gd Gd O O Gd O Al Ti N Ti Al Ti N Ti Al Ti N Ti Al Ti N Ti Al Ti N Ti Al Ti N Ti Al Ti N Ti Al Ti N Ti Al Ti N Ti Al Ti N Ti Al Ti N Ti Al Ti N Ti Al Ti N Ti Al Ti N Ti Al Ti N Ti Al Ti N Ti Al Ti N Ti Al Ti N Ti Al Ti N Ti Al Ti N Ti Al Ti N Ti Al Ti N Ti Al Ti N Ti Al Ti N Ti Al Ti N Ti Al Ti N Ti Al Ti N Ti Al Ti N Ti Al Ti N Ti Al Ti N Ti Al Ti N Ti Al Ti N Ti Al Ti N Ti Al Ti N Ti Al Ti N Ti Al Ti N Ti Al Ti N Ti Al Ti N Ti Al Ti N Ti Al Ti N Ti", "substrate_atoms": 200, "positions_from_the_learned_potential_A": [[1.77, 5.19, 7.19], [5.5, 8.12, 7.15], [-7.15, 9.62, 7.11], [-8.4, 13.95, 7.23], [-7.93, 11.72, 7.38], [-1.78, 7.34, 7.39], [-5.81, 12.05, 7.52], [2.1, 3.13, 7.46], [-0.42, 5.6, 7.34], [-4.99, 9.95, 7.54], [-0.76, 8.65, 8.71], [4.45, 6.7, 8.73], [2.08, 6.52, 8.86], [-0.49, 2.3, 9.01], [-1.51, 4.33, 8.97], [-7.76, 8.74, 9.03], [-5.69, 15.15, 9.14], [-8.32, 10.93, 9.38], [-10.67, 10.77, 9.31], [-5.51, 8.86, 9.38], [-1.33, 7.49, 10.74], [-5.69, 12.04, 10.78], [-8.27, 14.42, 10.76], [-0.48, 5.33, 10.87], [1.74, 5.74, 10.95], [-4.46, 10.14, 10.94], [2.07, 3.52, 11.01], [0.83, 7.92, 11.1], [-11.51, 9.54, 11.12], [-7.92, 12.19, 11.17], [3.95, 8.74, 12.46], [-4.83, 13.26, 12.55], [-2.35, 6.8, 12.56], [-8.54, 10.62, 12.69], [-7.73, 15.31, 12.78], [1.55, 2.19, 12.78], [-0.74, 2.5, 12.88], [2.35, 6.32, 13.01], [1.74, 8.61, 13.02], [-7.04, 13.13, 13.1], [-4.45, 9.71, 14.44], [2.24, 3.55, 14.51], [-0.86, 5.19, 14.52], [-11.36, 9.63, 14.61], [-1.74, 7.38, 14.68], [-7.93, 11.76, 14.68], [0.49, 7.81, 14.75], [5.18, 7.49, 14.83], [-6.68, 9.86, 14.84], [1.35, 5.61, 14.92], [-6.93, 13.05, 16.25], [1.35, 2.32, 16.33], [-4.1, 10.89, 16.35], [2.6, 6.7, 16.48], [-7.73, 8.75, 16.57], [-1.55, 4.38, 16.57], [-8.79, 10.8, 16.67], [-2.08, 6.61, 16.8], [-7.54, 15.18, 16.81], [0.74, 4.45, 16.89], [-7.54, 11.89, 18.23], [0.49, 7.64, 18.3], [-11.36, 10.02, 18.31], [-6.68, 9.69, 18.39], [-4.45, 10.12, 18.47], [1.74, 5.74, 18.47], [5.18, 7.87, 18.54], [-5.33, 12.31, 18.62], [-8.43, 13.95, 18.63], [-1.74, 7.79, 18.7], [0.84, 4.38, 20.02], [-7.94, 8.87, 20.07], [-8.53, 11.14, 20.15], [-5.49, 14.99, 20.29], [-10.8, 10.91, 20.28], [4.63, 6.55, 20.3], [2.37, 6.9, 20.4], [-3.8, 10.65, 20.65], [-1.34, 4.27, 20.5], [-10.18, 8.74, 20.6], [1.74, 5.34, 21.94], [5.22, 7.95, 22.22], [-6.97, 9.58, 22.14], [-8.23, 13.93, 22.08], [-7.92, 11.74, 22.25], [-1.75, 7.44, 22.13], [-5.64, 12.11, 22.31], [2.08, 3.16, 22.29], [-0.55, 5.56, 22.38], [-4.81, 9.95, 22.47], [-0.95, 8.62, 23.81], [4.42, 6.55, 23.82], [2.24, 6.72, 23.52], [-0.84, 2.3, 24.2], [-4.53, 13.11, 23.97], [-7.98, 8.65, 23.91], [-5.59, 15.12, 24.23], [-8.46, 10.96, 24.32], [-10.83, 10.76, 24.04], [-5.15, 7.88, 25.4], [-1.32, 13.94, 7.19], [-3.78, 8.12, 7.15], [2.13, 9.62, 7.11], [-5.31, 5.2, 7.23], [1.35, 11.72, 7.38], [-4.88, 16.09, 7.39], [-2.71, 3.3, 7.52], [-1.0, 11.88, 7.46], [-3.51, 14.35, 7.34], [4.29, 9.95, 7.54], [-10.04, 8.65, 8.71], [-4.83, 6.7, 8.73], [-7.2, 6.52, 8.86], [-3.58, 11.05, 9.01], [-4.6, 13.08, 8.97], [1.52, 8.74, 9.03], [-2.59, 6.4, 9.14], [0.96, 10.93, 9.38], [-1.39, 10.77, 9.31], [3.77, 8.86, 9.38], [-4.43, 16.24, 10.74], [-2.6, 3.29, 10.78], [-5.17, 5.67, 10.76], [-3.57, 14.08, 10.87], [-7.54, 5.74, 10.95], [-1.36, 1.39, 10.94], [-1.02, 12.27, 11.01], [-8.45, 7.92, 11.1], [-2.23, 9.54, 11.12], [-4.82, 3.44, 11.17], [-5.33, 8.74, 12.46], [-1.74, 4.51, 12.55], [-5.45, 15.55, 12.56], [0.74, 10.62, 12.69], [-4.64, 6.56, 12.78], [-1.55, 10.94, 12.78], [-3.83, 11.25, 12.88], [-6.93, 6.32, 13.01], [-7.54, 8.61, 13.02], [-3.95, 4.38, 13.1], [-1.35, 0.96, 14.44], [-0.86, 12.3, 14.51], [-3.95, 13.94, 14.52], [-2.08, 9.63, 14.61], [-4.83, 16.13, 14.68], [1.35, 11.76, 14.68], [-8.79, 7.81, 14.75], [-4.1, 7.49, 14.83], [2.6, 9.86, 14.84], [-7.93, 5.61, 14.92], [-3.83, 4.3, 16.25], [-1.74, 11.07, 16.33], [-1.01, 2.14, 16.35], [-6.68, 6.7, 16.48], [1.55, 8.75, 16.57], [-4.64, 13.13, 16.57], [0.49, 10.8, 16.67], [-5.18, 15.36, 16.8], [-4.45, 6.43, 16.81], [-2.35, 13.2, 16.89], [-4.45, 3.14, 18.23], [-8.79, 7.64, 18.3], [-2.08, 10.02, 18.31], [2.6, 9.69, 18.39], [-1.35, 1.37, 18.47], [-7.54, 5.74, 18.47], [-4.1, 7.87, 18.54], [-2.24, 3.56, 18.62], [-5.33, 5.2, 18.63], [-11.02, 7.79, 18.7], [-2.26, 13.09, 20.01], [1.37, 8.85, 20.05], [0.73, 11.12, 20.06], [-2.38, 6.28, 20.25], [-1.55, 10.95, 20.24], [-4.66, 6.58, 20.28], [-6.91, 6.89, 20.38], [-0.73, 1.95, 20.64], [-4.46, 12.99, 20.54], [-0.86, 8.77, 20.67], [-7.53, 5.36, 21.91], [-3.95, 7.81, 22.3], [2.18, 9.65, 22.19], [-5.18, 5.16, 21.95], [1.37, 11.78, 22.01], [-4.89, 16.12, 22.22], [-2.62, 3.44, 22.18], [-0.9, 11.85, 22.28], [-3.57, 14.24, 22.33], [-1.79, 1.28, 22.44], [-10.06, 8.87, 23.37], [-4.88, 6.34, 23.81], [-6.98, 6.74, 23.5], [-3.67, 10.77, 24.24], [-1.6, 4.36, 23.95], [1.24, 8.54, 23.92], [-2.68, 6.07, 25.21], [0.5, 10.45, 25.26], [-1.52, 10.73, 24.02], [3.0, 8.73, 25.35], [-10.1, 11.28, 37.69], [-11.13, 9.83, 35.48], [-9.38, 9.69, 34.34], [-10.1, 11.29, 33.22], [-11.13, 9.84, 31.03], [-10.07, 11.3, 28.86], [-9.38, 9.68, 27.8], [-11.13, 9.8, 26.85], [2.59, 5.59, 37.69], [1.55, 4.14, 35.48], [-9.07, 12.75, 34.34], [2.58, 5.61, 33.22], [1.56, 4.16, 31.03], [2.55, 5.62, 28.86], [-9.1, 12.72, 27.75], [1.53, 4.13, 26.66], [-7.0, 15.65, 37.69], [-8.04, 14.21, 35.48], [-6.28, 14.06, 34.34], [-7.01, 15.67, 33.22], [-8.03, 14.22, 31.03], [-6.98, 15.67, 28.85], [-6.3, 14.05, 27.76], [-8.07, 14.17, 26.77], [-0.51, 1.21, 37.69], [4.65, 8.52, 35.48], [-5.97, 17.13, 34.34], [-0.51, 1.23, 33.22], [4.65, 8.53, 31.03], [-0.54, 1.24, 28.84], [-6.0, 17.07, 27.72], [4.56, 8.46, 26.64], [-0.2, 4.28, 37.69], [-1.23, 2.83, 35.48], [0.52, 2.69, 34.34], [-0.2, 4.29, 33.22], [-1.23, 2.84, 31.03], [-0.21, 4.3, 28.83], [0.54, 2.7, 27.78], [-1.12, 2.77, 26.46], [0.11, 7.34, 37.69], [-0.92, 5.89, 35.48], [0.83, 5.75, 34.34], [0.11, 7.36, 33.22], [-0.92, 5.91, 31.03], [0.09, 7.38, 28.79], [0.82, 5.76, 27.7], [-0.96, 5.89, 26.59], [2.9, 8.65, 37.69], [1.86, 7.21, 35.48], [3.62, 7.06, 34.34], [2.89, 8.67, 33.22], [1.87, 7.22, 31.03], [2.89, 8.69, 28.85], [3.62, 7.06, 27.79], [1.93, 7.23, 26.61], [-2.98, 2.96, 37.69], [2.17, 10.27, 35.48], [3.93, 10.13, 34.34], [-2.98, 2.98, 33.22], [2.18, 10.28, 31.03], [-2.96, 2.99, 28.79], [3.93, 10.14, 27.66], [2.16, 10.26, 26.55], [-2.67, 6.03, 37.69], [-3.7, 4.58, 35.48], [-1.95, 4.44, 34.34], [-2.67, 6.04, 33.22], [-3.7, 4.59, 31.03], [-2.66, 6.07, 28.83], [-1.93, 4.44, 27.71], [-3.62, 4.63, 26.56], [-2.36, 9.09, 37.69], [-3.4, 7.64, 35.48], [-1.64, 7.5, 34.34], [-2.37, 9.11, 33.22], [-3.39, 7.66, 31.03], [-2.36, 9.12, 28.76], [-1.64, 7.52, 27.64], [-3.44, 7.57, 26.56], [0.42, 10.4, 37.69], [-0.61, 8.96, 35.48], [1.14, 8.81, 34.34], [0.42, 10.42, 33.22], [-0.61, 8.97, 31.03], [0.44, 10.44, 28.81], [1.15, 8.83, 27.71], [-0.57, 9.04, 26.54], [-5.46, 4.71, 37.69], [-0.3, 12.02, 35.48], [1.45, 11.88, 34.34], [-5.46, 4.73, 33.22], [-0.3, 12.03, 31.03], [-5.43, 4.73, 28.81], [1.49, 11.9, 27.66], [-0.25, 12.02, 26.55], [-5.15, 7.78, 37.69], [-6.18, 6.33, 35.48], [-4.43, 6.19, 34.34], [-5.15, 7.79, 33.22], [-6.18, 6.34, 31.03], [-5.13, 7.81, 28.86], [-4.42, 6.2, 27.72], [-6.18, 6.4, 26.64], [-4.84, 10.84, 37.69], [-5.87, 9.39, 35.48], [-4.12, 9.25, 34.34], [-4.84, 10.86, 33.22], [-5.87, 9.41, 31.03], [-4.82, 10.83, 28.84], [-4.11, 9.26, 27.65], [-5.9, 9.29, 26.63], [-2.05, 12.15, 37.69], [-3.09, 10.71, 35.48], [-1.33, 10.56, 34.34], [-2.06, 12.17, 33.22], [-3.08, 10.72, 31.03], [-2.04, 12.15, 28.82], [-1.32, 10.59, 27.69], [-3.17, 10.8, 26.48], [-7.93, 6.46, 37.69], [-2.78, 13.77, 35.48], [-1.02, 13.63, 34.34], [-7.93, 6.48, 33.22], [-2.77, 13.78, 31.03], [-7.91, 6.45, 28.87], [-1.01, 13.62, 27.71], [-2.79, 13.75, 26.68], [-7.62, 9.53, 37.69], [-8.65, 8.08, 35.48], [-6.9, 7.94, 34.34], [-7.62, 9.54, 33.22], [-8.65, 8.09, 31.03], [-7.62, 9.58, 28.86], [-6.91, 7.95, 27.8], [-8.69, 8.06, 26.83], [-7.31, 12.59, 37.69], [-8.34, 11.14, 35.48], [-6.59, 11.0, 34.34], [-7.32, 12.61, 33.22], [-8.34, 11.16, 31.03], [-7.36, 12.56, 28.86], [-6.62, 10.97, 27.73], [-8.37, 11.07, 26.23], [-4.53, 13.9, 37.69], [-5.56, 12.46, 35.48], [-3.81, 12.31, 34.34], [-4.53, 13.92, 33.22], [-5.56, 12.47, 31.03], [-4.55, 13.94, 28.85], [-3.81, 12.33, 27.77], [-5.6, 12.44, 26.79], [-10.41, 8.21, 37.69], [-5.25, 15.52, 35.48], [-3.5, 15.38, 34.34], [-10.41, 8.23, 33.22], [-5.25, 15.53, 31.03], [-10.46, 8.16, 28.87], [-3.53, 15.33, 27.74], [-5.43, 15.39, 26.18]], "relaxed_positions_A": [[1.77, 5.19, 7.19], [5.5, 8.12, 7.15], [-7.15, 9.62, 7.11], [-8.4, 13.95, 7.23], [-7.93, 11.72, 7.38], [-1.78, 7.34, 7.39], [-5.81, 12.05, 7.52], [2.1, 3.13, 7.46], [-0.42, 5.6, 7.34], [-4.99, 9.95, 7.54], [-0.76, 8.65, 8.71], [4.45, 6.7, 8.73], [2.08, 6.52, 8.86], [-0.49, 2.3, 9.01], [-1.51, 4.33, 8.97], [-7.76, 8.74, 9.03], [-5.69, 15.15, 9.14], [-8.32, 10.93, 9.38], [-10.67, 10.77, 9.31], [-5.51, 8.86, 9.38], [-1.33, 7.49, 10.74], [-5.69, 12.04, 10.78], [-8.27, 14.42, 10.76], [-0.48, 5.33, 10.87], [1.74, 5.74, 10.95], [-4.46, 10.14, 10.94], [2.07, 3.52, 11.01], [0.83, 7.92, 11.1], [-11.51, 9.54, 11.12], [-7.92, 12.19, 11.17], [3.95, 8.74, 12.46], [-4.83, 13.26, 12.55], [-2.35, 6.8, 12.56], [-8.54, 10.62, 12.69], [-7.73, 15.31, 12.78], [1.55, 2.19, 12.78], [-0.74, 2.5, 12.88], [2.35, 6.32, 13.01], [1.74, 8.61, 13.02], [-7.04, 13.13, 13.1], [-4.45, 9.71, 14.44], [2.24, 3.55, 14.51], [-0.86, 5.19, 14.52], [-11.36, 9.63, 14.61], [-1.74, 7.38, 14.68], [-7.93, 11.76, 14.68], [0.49, 7.81, 14.75], [5.18, 7.49, 14.83], [-6.68, 9.86, 14.84], [1.35, 5.61, 14.92], [-6.93, 13.05, 16.25], [1.35, 2.32, 16.33], [-4.1, 10.89, 16.35], [2.6, 6.7, 16.48], [-7.73, 8.75, 16.57], [-1.55, 4.38, 16.57], [-8.79, 10.8, 16.67], [-2.08, 6.61, 16.8], [-7.54, 15.18, 16.81], [0.74, 4.45, 16.89], [-7.54, 11.89, 18.23], [0.49, 7.64, 18.3], [-11.36, 10.02, 18.31], [-6.68, 9.69, 18.39], [-4.45, 10.12, 18.47], [1.74, 5.74, 18.47], [5.18, 7.87, 18.54], [-5.33, 12.31, 18.62], [-8.43, 13.95, 18.63], [-1.74, 7.79, 18.7], [0.86, 4.37, 20.05], [-7.95, 8.89, 20.17], [-8.52, 11.16, 20.19], [-5.47, 14.99, 20.3], [-10.79, 10.92, 20.38], [4.64, 6.53, 20.39], [2.37, 6.88, 20.42], [-3.84, 10.64, 20.59], [-1.34, 4.27, 20.57], [-10.17, 8.72, 20.61], [1.77, 5.34, 22.04], [5.24, 7.89, 22.28], [-7.05, 9.58, 22.22], [-8.22, 13.94, 22.19], [-7.95, 11.71, 22.43], [-1.7, 7.46, 22.17], [-5.7, 12.17, 22.31], [2.11, 3.14, 22.4], [-0.54, 5.56, 22.46], [-4.83, 9.97, 22.43], [-0.75, 8.9, 23.43], [4.45, 6.54, 24.0], [2.31, 6.85, 23.51], [-0.53, 2.41, 23.76], [-4.58, 13.07, 24.09], [-7.99, 8.63, 24.13], [-5.56, 15.18, 24.44], [-8.43, 10.92, 24.56], [-10.78, 10.7, 24.22], [-5.14, 7.8, 25.69], [-1.32, 13.94, 7.19], [-3.78, 8.12, 7.15], [2.13, 9.62, 7.11], [-5.31, 5.2, 7.23], [1.35, 11.72, 7.38], [-4.88, 16.09, 7.39], [-2.71, 3.3, 7.52], [-1.0, 11.88, 7.46], [-3.51, 14.35, 7.34], [4.29, 9.95, 7.54], [-10.04, 8.65, 8.71], [-4.83, 6.7, 8.73], [-7.2, 6.52, 8.86], [-3.58, 11.05, 9.01], [-4.6, 13.08, 8.97], [1.52, 8.74, 9.03], [-2.59, 6.4, 9.14], [0.96, 10.93, 9.38], [-1.39, 10.77, 9.31], [3.77, 8.86, 9.38], [-4.43, 16.24, 10.74], [-2.6, 3.29, 10.78], [-5.17, 5.67, 10.76], [-3.57, 14.08, 10.87], [-7.54, 5.74, 10.95], [-1.36, 1.39, 10.94], [-1.02, 12.27, 11.01], [-8.45, 7.92, 11.1], [-2.23, 9.54, 11.12], [-4.82, 3.44, 11.17], [-5.33, 8.74, 12.46], [-1.74, 4.51, 12.55], [-5.45, 15.55, 12.56], [0.74, 10.62, 12.69], [-4.64, 6.56, 12.78], [-1.55, 10.94, 12.78], [-3.83, 11.25, 12.88], [-6.93, 6.32, 13.01], [-7.54, 8.61, 13.02], [-3.95, 4.38, 13.1], [-1.35, 0.96, 14.44], [-0.86, 12.3, 14.51], [-3.95, 13.94, 14.52], [-2.08, 9.63, 14.61], [-4.83, 16.13, 14.68], [1.35, 11.76, 14.68], [-8.79, 7.81, 14.75], [-4.1, 7.49, 14.83], [2.6, 9.86, 14.84], [-7.93, 5.61, 14.92], [-3.83, 4.3, 16.25], [-1.74, 11.07, 16.33], [-1.01, 2.14, 16.35], [-6.68, 6.7, 16.48], [1.55, 8.75, 16.57], [-4.64, 13.13, 16.57], [0.49, 10.8, 16.67], [-5.18, 15.36, 16.8], [-4.45, 6.43, 16.81], [-2.35, 13.2, 16.89], [-4.45, 3.14, 18.23], [-8.79, 7.64, 18.3], [-2.08, 10.02, 18.31], [2.6, 9.69, 18.39], [-1.35, 1.37, 18.47], [-7.54, 5.74, 18.47], [-4.1, 7.87, 18.54], [-2.24, 3.56, 18.62], [-5.33, 5.2, 18.63], [-11.02, 7.79, 18.7], [-2.24, 13.1, 20.05], [1.37, 8.86, 20.13], [0.76, 11.16, 20.13], [-2.36, 6.27, 20.25], [-1.54, 10.95, 20.35], [-4.66, 6.58, 20.35], [-6.92, 6.88, 20.42], [-0.76, 1.93, 20.58], [-4.46, 13.0, 20.6], [-0.85, 8.74, 20.61], [-7.51, 5.37, 22.04], [-3.93, 7.82, 22.33], [2.18, 9.64, 22.24], [-5.12, 5.2, 22.05], [1.38, 11.79, 22.16], [-4.88, 16.1, 22.34], [-2.61, 3.49, 22.26], [-0.88, 11.88, 22.39], [-3.57, 14.23, 22.43], [-1.75, 1.26, 22.42], [-9.98, 8.88, 23.35], [-4.8, 6.44, 23.94], [-6.85, 6.84, 23.53], [-3.55, 11.09, 23.72], [-1.49, 4.31, 24.08], [1.31, 8.61, 24.11], [-2.71, 5.97, 25.49], [0.41, 10.33, 25.65], [-1.5, 10.78, 24.22], [2.94, 8.63, 25.69], [-10.09, 11.24, 38.01], [-11.13, 9.79, 35.8], [-9.37, 9.65, 34.66], [-10.1, 11.25, 33.54], [-11.12, 9.8, 31.35], [-10.07, 11.25, 29.13], [-9.37, 9.65, 28.05], [-11.14, 9.77, 27.07], [2.59, 5.55, 38.01], [1.56, 4.1, 35.8], [-9.07, 12.71, 34.66], [2.59, 5.57, 33.54], [1.56, 4.11, 31.35], [2.56, 5.57, 29.15], [-9.09, 12.67, 27.96], [1.53, 4.1, 26.94], [-7.0, 15.61, 38.01], [-8.03, 14.17, 35.8], [-6.28, 14.02, 34.66], [-7.0, 15.63, 33.54], [-8.03, 14.18, 31.35], [-6.97, 15.62, 29.11], [-6.29, 14.02, 27.99], [-8.04, 14.14, 27.0], [-0.5, 1.17, 38.01], [4.65, 8.48, 35.8], [-5.97, 17.09, 34.66], [-0.51, 1.19, 33.54], [4.65, 8.49, 31.35], [-0.54, 1.19, 29.16], [-5.99, 17.04, 27.99], [4.57, 8.44, 26.91], [-0.19, 4.24, 38.01], [-1.23, 2.79, 35.8], [0.53, 2.65, 34.66], [-0.2, 4.25, 33.54], [-1.22, 2.8, 31.35], [-0.21, 4.27, 29.14], [0.53, 2.66, 28.06], [-1.17, 2.77, 26.92], [0.12, 7.3, 38.01], [-0.92, 5.85, 35.8], [0.83, 5.71, 34.66], [0.11, 7.32, 33.54], [-0.91, 5.86, 31.35], [0.11, 7.32, 29.12], [0.82, 5.71, 27.99], [-0.95, 5.9, 26.87], [2.9, 8.61, 38.01], [1.87, 7.17, 35.8], [3.62, 7.02, 34.66], [2.9, 8.63, 33.54], [1.87, 7.18, 31.35], [2.89, 8.64, 29.16], [3.62, 7.02, 28.05], [1.92, 7.16, 26.91], [-2.98, 2.92, 38.01], [2.18, 10.23, 35.8], [3.93, 10.09, 34.66], [-2.98, 2.94, 33.54], [2.18, 10.24, 31.35], [-2.99, 2.95, 29.11], [3.93, 10.09, 28.0], [2.17, 10.23, 26.86], [-2.67, 5.99, 38.01], [-3.7, 4.54, 35.8], [-1.95, 4.4, 34.66], [-2.67, 6.0, 33.54], [-3.7, 4.55, 31.35], [-2.67, 6.01, 29.13], [-1.94, 4.4, 27.98], [-3.63, 4.61, 26.82], [-2.36, 9.05, 38.01], [-3.39, 7.6, 35.8], [-1.64, 7.46, 34.66], [-2.36, 9.07, 33.54], [-3.39, 7.61, 31.35], [-2.36, 9.05, 29.13], [-1.64, 7.47, 27.98], [-3.39, 7.61, 26.82], [0.42, 10.36, 38.01], [-0.61, 8.92, 35.8], [1.14, 8.77, 34.66], [0.42, 10.38, 33.54], [-0.6, 8.93, 31.35], [0.44, 10.39, 29.16], [1.16, 8.78, 28.01], [-0.59, 8.98, 26.92], [-5.45, 4.67, 38.01], [-0.3, 11.98, 35.8], [1.45, 11.84, 34.66], [-5.46, 4.69, 33.54], [-0.3, 11.99, 31.35], [-5.44, 4.69, 29.1], [1.47, 11.85, 27.96], [-0.26, 11.94, 26.9], [-5.14, 7.74, 38.01], [-6.18, 6.29, 35.8], [-4.42, 6.15, 34.66], [-5.15, 7.75, 33.54], [-6.17, 6.3, 31.35], [-5.12, 7.74, 29.15], [-4.42, 6.16, 27.96], [-6.23, 6.35, 26.9], [-4.83, 10.8, 38.01], [-5.87, 9.35, 35.8], [-4.12, 9.21, 34.66], [-4.84, 10.82, 33.54], [-5.86, 9.36, 31.35], [-4.84, 10.79, 29.15], [-4.12, 9.2, 28.0], [-5.87, 9.26, 26.89], [-2.05, 12.11, 38.01], [-3.08, 10.67, 35.8], [-1.33, 10.52, 34.66], [-2.05, 12.13, 33.54], [-3.08, 10.68, 31.35], [-2.04, 12.13, 29.15], [-1.33, 10.53, 28.03], [-3.12, 10.7, 26.96], [-7.93, 6.42, 38.01], [-2.77, 13.73, 35.8], [-1.02, 13.59, 34.66], [-7.93, 6.44, 33.54], [-2.77, 13.74, 31.35], [-7.9, 6.41, 29.16], [-1.02, 13.58, 27.98], [-2.79, 13.72, 26.95], [-7.62, 9.49, 38.01], [-8.65, 8.04, 35.8], [-6.9, 7.9, 34.66], [-7.62, 9.5, 33.54], [-8.65, 8.05, 31.35], [-7.63, 9.53, 29.12], [-6.89, 7.9, 28.06], [-8.7, 8.04, 27.06], [-7.31, 12.55, 38.01], [-8.34, 11.1, 35.8], [-6.59, 10.96, 34.66], [-7.31, 12.57, 33.54], [-8.34, 11.12, 31.35], [-7.37, 12.5, 29.12], [-6.62, 10.93, 27.97], [-8.34, 11.05, 26.5], [-4.53, 13.86, 38.01], [-5.56, 12.42, 35.8], [-3.81, 12.27, 34.66], [-4.53, 13.88, 33.54], [-5.55, 12.43, 31.35], [-4.56, 13.9, 29.12], [-3.81, 12.28, 28.06], [-5.56, 12.4, 27.01], [-10.4, 8.17, 38.01], [-5.25, 15.48, 35.8], [-3.5, 15.34, 34.66], [-10.41, 8.19, 33.54], [-5.24, 15.49, 31.35], [-10.47, 8.1, 29.14], [-3.54, 15.3, 27.99], [-5.37, 15.43, 26.42]], "largest_force_eV_per_A": 0.102}, "notes_on_the_results": {"warnings": ["The joined cell has rearranged, moving an atom of O in Gd₂O₃ by 1.6 Å, and another search could end elsewhere.", "The crystals have begun to react or mix, and the values include that. These atoms have lost at least half of their shortest bonds to their own crystal, and are bonded to the other: 2 O of Gd₂O₃ (from Gd to Ti).", "Relaxation hadn't settled in the joined cell (0.10 eV/Å)."]}, "run_times": ["structure search with the learned potential PET-MAD and D3 (360 atoms): 1,351 s on 16 vCPUs (AMD EPYC).", "r²SCAN+rVV10 potentials and edges of a bulk crystal in our DFT code (40 atoms): 15 s on 16 vCPUs (AMD EPYC).", "HSE06 band edges of a bulk crystal in our DFT code (40 atoms): 206 s on 60 vCPUs (AMD EPYC).", "r²SCAN+rVV10 relaxation of a slab in our DFT code, 9 runs (360 atoms): 5,527 to 22,671 s each on 60 vCPUs (AMD EPYC, Intel Xeon).", "r²SCAN+rVV10 single point of a slab in our DFT code, 3 runs (360 atoms): 4,290 to 10,841 s each on 60 vCPUs (Intel Xeon).", "r²SCAN+rVV10 relaxation of a slab in our DFT code, 2 runs (200 atoms): 1,490 to 2,914 s each on 16 vCPUs (AMD EPYC, Intel Xeon).", "r²SCAN+rVV10 single point of a slab in our DFT code, 2 runs (200 atoms): 2,008 to 2,138 s each on 16 vCPUs (Intel Xeon).", "r²SCAN+rVV10 relaxation of a slab in our DFT code, 2 runs (160 atoms): 281 to 567 s each on 16 vCPUs (Intel Xeon).", "r²SCAN+rVV10 single point of a slab in our DFT code, 2 runs (160 atoms): 200 to 215 s each on 16 vCPUs (Intel Xeon)."]}